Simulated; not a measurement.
{"property": "nucleation of a metal on a surface: a small cluster, flat against heaped", "metal": "Sn", "atoms": 3, "substrate": "4H-SiC(0001), with one H on each top Si atom", "series": ["Sn clusters on 4H-SiC(0001), with one H on each top Si atom, by the number of atoms", "Clusters of 3 atoms on 4H-SiC(0001), with one H on each top Si atom, by the metal", "Clusters of 3 Sn atoms, by the substrate"], "slab": "The slab was cut from the bulk crystal, with 4 bilayers and an H-capped back. The lowest bilayer and its H are held. Its cell has 120 atoms. It ends on a hexagonally stacked bilayer, which is one of this polytype's two sorts of terrace.", "method": "Plane-wave PAW DFT, with a dipole correction, a 2×2 k-mesh and 0.03 eV of Gaussian smearing, from which the energies are extrapolated to none. r²SCAN+rVV10 (cutoff 510 eV) chose the structures. PBEsol (510 eV) and rev-vdW-DF2 (510 eV) relaxed those again wherever they give a value, with no wider search. All are on r²SCAN+rVV10's lattice. In the DFT code each final energy had a search for lower electronic states with collinear spins, which doesn't try every magnetic order. There is no spin–orbit, zero-point or thermal term, and no vibrations were calculated. The free atom is in each method's lowest state, which needn't be the real atom's.", "search": "The learned potentials PET-MAD-S v1.6.0 and PET-OMat-S v1.0.0 (with D3) and a third one relaxed 370 random, grown and altered starts, and any that split or came within 4.3 Å of its periodic image was dropped. r²SCAN+rVV10 at 450 eV on a 1×1 k-mesh shifted off Γ began to relax 18 of their low structures, and went on with 8, of which 4 had the full settings. A potential also chose some of the relaxations' steps, but every structure here ends on DFT's own forces (at most 0.06 eV/Å, or 0.08 in the other relaxed methods).", "definitions": "A cluster is heaped if an atom sits on top of others, or stands over 1.2 Å above one and clearly further from the slab, so an upright one counts. Any other is called flat, and can be tilted, puckered or even three-dimensional. Either may be a saddle. One under which a bond of the slab has parted counts apart, as reacted. Reactions, alloying and defects weren't searched for. But for their difference, the energies are of the lower of flat and heaped, and a positive binding is a gain.", "known_errors": "This method missed our own marks against measurements. In r²SCAN+rVV10, dimers' binding on metals had a median error of 47% (0.09 eV; always guessing the measured median gives 34%), too strong in 6 of 14, with the right sign in 10 of 11 changes over 0.1 eV. Lone atoms' binding, nearly all on metals, had a median error of 26% (0.53 eV; always guessing the measured median gives 15%), too strong in 21 of 26, with the right sign in 48 of 62 changes over 0.1 eV. Whether the flat cluster of six is the lower gave the observed wetting in 50 of 59 pairs, and wrongly said 'wets' in 9 and 'does not wet' in 0, while guessing that metals alone are wetted gets 50. No nitride, silica or passivated face was among these. A search of twice the effort from another seed, on 25 random pairs of this sort, ended over 0.1 eV lower for 8 of 129 structures and as much higher for 1 (by at most 1.2 eV, or 11% of that one's binding against free atoms). It found 6 forms that the first hadn't, and missed 3. With a denser mesh (and a metal one layer thicker) or a wider sheet, the binding per atom of 12 clusters of four against free atoms moved by at most 0.09 eV (2%). Heaped less flat moved by at most 0.11 eV (10% of its mean size), but for one case whose new search missed the lowest heap, by 2.0 eV.", "doubts": ["Some of these results are doubtful; see the notes after them."], "energies_eV": {"heaped less flat, for the whole cluster (positive if flat is lower)": {"r²SCAN+rVV10": 0.02, "PBEsol": -0.04, "rev-vdW-DF2": 0.02}, "binding per atom, against lone adatoms": {"r²SCAN+rVV10": 1.48, "PBEsol": 1.6, "rev-vdW-DF2": 1.51}, "binding of the last atom, against a lone adatom": {"r²SCAN+rVV10": 2.58, "PBEsol": 2.74, "rev-vdW-DF2": 2.54}, "binding per atom, against free atoms": {"r²SCAN+rVV10": 1.99, "PBEsol": 2.09, "rev-vdW-DF2": 2.0}}, "agreement_on_the_sign": {"heaped less flat, for the whole cluster (positive if flat is lower)": "too close to tell, as a value is within 0.05 eV of zero", "binding per atom, against lone adatoms": "all 3 methods agree"}, "structures_in_r²SCAN+rVV10": {"surface_cell_ang": [[10.65, 0.0], [-5.33, 9.22]], "flat": {"shape": "planar", "raised_atoms": 0, "distances_between_neighbours_ang": [2.83, 2.83, 2.83], "each_atom's_nearest_in_the_slab_ang": ["H 3.60", "H 3.43", "H 3.37"], "heights_over_the_clean_slab's_highest_atom_but_H_ang": [4.7, 4.56, 4.61], "largest_move_of_a_slab_atom_but_H_ang": 0.01, "bader_charge_e": 0.06, "atoms'_Hirshfeld_moments_muB": [0.7, 0.6, 0.7], "moment_of_the_cell_muB": 2.0, "highest_filled_and_lowest_empty_level_on_the_mesh_from_the_vacuum_eV": [-5.11, -4.05], "binding_within_the_cluster_lifted_off_and_frozen_eV": 5.64, "binding_of_that_frozen_cluster_to_the_slab_eV": 0.32, "distance_to_its_periodic_image_ang": 8.1, "atoms_from_its_middle_ang": ["Sn -0.56 1.53 0.08", "Sn 1.61 -0.28 -0.06", "Sn -1.05 -1.25 -0.01"], "nearest_slab_atoms_ang": ["H -1.63 -0.13 -3.14", "H 1.04 -1.68 -3.14", "H 1.04 1.41 -3.14", "H -1.62 2.93 -3.14", "H 3.69 -0.13 -3.14", "H -1.62 -3.20 -3.14"]}, "heaped": {"shape": "planar", "raised_atoms": 1, "distances_between_neighbours_ang": [2.82, 2.82, 2.86], "each_atom's_nearest_in_the_slab_ang": ["H 5.45", "H 3.26", "H 3.16, H 3.45, H 3.54"], "heights_over_the_clean_slab's_highest_atom_but_H_ang": [6.68, 4.32, 4.34], "largest_move_of_a_slab_atom_but_H_ang": 0.01, "bader_charge_e": 0.04, "atoms'_Hirshfeld_moments_muB": [0.7, 0.6, 0.6], "moment_of_the_cell_muB": 2.0, "highest_filled_and_lowest_empty_level_on_the_mesh_from_the_vacuum_eV": [-5.06, -3.98], "binding_within_the_cluster_lifted_off_and_frozen_eV": 5.64, "binding_of_that_frozen_cluster_to_the_slab_eV": 0.3, "distance_to_its_periodic_image_ang": 8.2, "atoms_from_its_middle_ang": ["Sn 0.17 -0.39 1.57", "Sn -1.38 -0.41 -0.80", "Sn 1.21 0.80 -0.77"], "nearest_slab_atoms_ang": ["H 1.80 -0.42 -3.63", "H -0.86 1.12 -3.63", "H -0.85 -1.95 -3.62", "H 1.80 2.66 -3.62", "H -3.52 -0.42 -3.62"]}}, "lone_adatom": {"binding_against_the_free_atom_eV": {"r²SCAN+rVV10": 0.51, "PBEsol": 0.5, "rev-vdW-DF2": 0.49}, "in_r²SCAN+rVV10": {"each_atom's_nearest_in_the_slab_ang": ["H 2.08"], "heights_over_the_clean_slab's_highest_atom_but_H_ang": [3.54], "largest_move_of_a_slab_atom_but_H_ang": 0.06, "bader_charge_e": 0.04, "atoms'_Hirshfeld_moments_muB": [1.7], "moment_of_the_cell_muB": 2.0, "highest_filled_and_lowest_empty_level_on_the_mesh_from_the_vacuum_eV": [-4.3, -3.63]}}, "free_atom's_unpaired_electrons": {"r²SCAN+rVV10": 2.0, "PBEsol": 2.0, "rev-vdW-DF2": 2.0, "HSE06+D3(BJ)": 2.0}, "clean_slab_in_r²SCAN+rVV10": {"band_edges_from_the_vacuum_on_a_3x3_mesh_through_Gamma_eV": [-6.13, -3.29]}, "other_runs": "Those of the lone adatom, the clean slab and the other references are in this pair's record of two atoms, and each smaller cluster's in its own.", "notes_on_the_results": {"doubts": ["The lone adatom is only metastable. A separate search found one that stretches or opens a bond of the surface, and is more strongly bound by 0.84 eV in PBEsol (63% of its binding), 0.73 eV in rev-vdW-DF2 (60% of its binding) and 0.62 eV in r²SCAN+rVV10 (55% of its binding).", "The program questioned the state or energy of the free atom in PBEsol (fractionally_occupied_shell) and the free atom in rev-vdW-DF2 (fractionally_occupied_shell)."]}, "run_times": ["relaxations with a learned potential, and not DFT, 4 runs (123 atoms): 1 to 15 s each on one shared H100.", "search for a cluster's structures on the learned potential PET-MAD-S v1.6.0 (123 atoms): 638 s on 8 vCPUs (AMD EPYC).", "search for a cluster's structures on the learned potential PET-OMat-S v1.0.0 (123 atoms): 362 s on 8 vCPUs (Intel Xeon).", "r²SCAN+rVV10 points of a first look at a cluster, in the DFT code, 8 runs (123 atoms): 10 to 12 s each on one H100.", "r²SCAN+rVV10 points of a first look at a cluster (first steps chosen on PET-MAD-S v1.6.0, corrected to them), in the DFT code, 2 runs (123 atoms): 20 to 22 s each on one H100.", "r²SCAN+rVV10 points of a first look at a cluster (first steps chosen on PET-OMat-S v1.0.0, corrected to them), in the DFT code, 8 runs (123 atoms): 18 to 21 s each on one H100.", "r²SCAN+rVV10 points that relax a cluster, in the DFT code, 5 runs (123 atoms): 10 to 13 s each on one H100.", "r²SCAN+rVV10 points that relax a cluster (first steps chosen on PET-MAD-S v1.6.0, corrected to them), in the DFT code (123 atoms): 35 s on one H100.", "r²SCAN+rVV10 points that relax a cluster, with the search for lower states, in the DFT code, 4 runs (123 atoms): 30 to 45 s each on one H100.", "PBEsol points that relax a cluster, with the search for lower states, in the DFT code, 2 runs (123 atoms): 21 to 23 s each on one H100.", "rev-vdW-DF2 points that relax a cluster, with the search for lower states, in the DFT code, 2 runs (123 atoms): 25 to 26 s each on one H100.", "r²SCAN+rVV10 single points of a cluster lifted off its slab, with the search for lower states, in the DFT code, 2 runs (3 atoms): 11 to 12 s each on one H100."]}